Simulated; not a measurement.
{"material": "Fd-3m LaMg₂(100) on P6₃/mmc SrCuAs(10-10)", "family": "metals on semiconductors and insulators", "design": {"substrate": "SrCuAs", "film": "LaMg2", "fit": 1}, "method": "One abrupt interface between two stoichiometric slabs in vacuum, at 0 K, with the film strained to the substrate. Indices are on the axes of each space group's standard setting. Each crystal was relaxed beforehand in r²SCAN+rVV10 in VASP. The learned potential PET-MAD ranked its faces and endings, and with D3 chose the arrangement, and but for magnetic metals and some other magnets set the film's thinning and inner displacements and each slab's far face, which DFT holds as they are. r²SCAN+rVV10 in our DFT code (PAW, 480 eV, dipole correction) relaxed up to 6 Å on each side of the interface, and the same atoms of each slab alone, for up to three pairs of endings. The values are those of the pair with the highest work of separation less the cost of its two cuts, which is the potential's less what the bare slabs gain in DFT. Band edges are those of the unstrained bulk crystals in HSE06, plus any spin–orbit shift from r²SCAN in VASP, lined up by the atoms' potentials in each slab's middle, and followed to the interface along any field there.", "check_against_measurements": {"summary": "The barriers were compared with published measurements on 249 pairs, whatever face was measured and with a pair's two barriers related by its measured gap, and were 0.45 eV off for electrons and 0.53 for holes (root mean square), with the largest misses on wide gaps. Their differences between two substrates under one metal beat predicting none, though for electrons only narrowly without the gaps of over 5 eV, but those between two metals on one substrate didn't: they were 0.44 eV off against 0.38, though 70% of those measured at 0.2 eV or more had the right sign. The works were compared with those of 62 pairs, mostly from liquid drops on ceramics or glass and then raised by 28% (the median by which the solid metals' calculated surface energies exceed their liquids' measured surface tensions), and were 0.76 J/m² too high on average, most of all on nitrides, SiC and diamond, and their differences were worse than predicting none (1.04 against 0.54 J/m²). The dipole is unchecked. Where two metals' barriers were calculated to differ by 0.65 eV or more, the measured difference was typically a third of that, so a ranking of metals is the calculation's, and may not hold in real contacts. The 25 electron barriers that were calculated at 0.6 eV or less, with 1.5 eV or more for holes, were 0.5 eV too low on average. About a fifth of the library was added after this comparison: most of its magnets, ordered alloys and semimetals, every crystal of over 24 atoms, and those with Pr, Nd or a noble gas. Eleven electron barriers with those metals, seven of them Cr's, were then 0.77 eV off, or 0.43 without Cr on BN, which was 2.2 eV too low. Three more were stopped unfinished.", "properties": {"electron barrier": {"bar": "missed, with an error in a change of substrate of 0.63 eV, against a bar of 0.40 and 1.31 for predicting no change", "least_change_taken_as_resolved": "0.65 eV"}, "hole barrier": {"bar": "missed, with an error in a change of substrate of 0.80 eV, against a bar of 0.40 and 1.71 for predicting no change", "least_change_taken_as_resolved": "0.8 eV"}}, "failed": {"a barrier's change between two metals on one substrate": "an error of 0.44 eV, against a bar of 0.40 and 0.38 for predicting no change", "work of separation": "an error in a change of 1.04 J/m², against a bar of 0.45 and 0.54 for predicting no change"}}, "known_limit": "Against measurements of liquid metals on crystals with a gap, this method's works of separation did worse than predicting no change. They are those of ideal, clean faces, and can be many times the measured ones, above all on diamond, SiC and nitrides.", "warnings": ["Nothing tests how far the two crystals would react in time, or whether this interface could be grown. Other faces, endings or oxygen contents can give very different values."], "caution": "Some of these results are doubtful; see the notes after them.", "substrate": {"formula": "SrCuAs", "space_group": "P6_3/mmc", "lattice_lengths_A": [4.242, 4.242, 8.512], "face": "(10-10)", "cells_in_the_ending": 1, "outer_planes_before_relaxing": "Cu, As at 1.2 Å, Sr₂ at 2.4 Å", "on_the_relaxed_bare_face": "each element's outermost atom lies at a depth of 0.0 Å for Cu, 0.8 Å for As and 2.1 Å for Sr", "hse06_gap_eV": 0.52, "r2scan_rvv10_gap_without_spin_orbit_coupling_eV": 0.11, "spin_orbit_coupling_included": true, "bare_ionisation_energy_eV": 3.52, "bare_electron_affinity_eV": 3.0}, "film": {"formula": "LaMg2", "space_group": "Fd-3m", "lattice_lengths_A": [8.759, 8.759, 8.759], "face": "(100)", "cells_in_the_ending": 1, "outer_planes_before_relaxing": "Mg₂, La at 1.1 Å, Mg₂ at 2.2 Å", "on_the_relaxed_bare_face": "each element's outermost atom lies at a depth of 0.0 Å for Mg and 1.6 Å for La", "note": "The lattice lengths are the unstrained crystal's, and the bare levels the strained film's.", "bare_work_function_eV": 3.59}, "fit": "2 cells of LaMg₂(100) on 2 of SrCuAs(10-10), with [010] along [1-210], in 72.2 Å² and 108 atoms; the film is strained by −2.8% and −3.1% in the plane and +1.9% along its normal", "values": {"electron_barrier_eV": 0.47, "hole_barrier_eV": 0.05, "work_of_separation_J_per_m2": 1.55, "shortest_distance_across_A": 2.58, "interface_dipole_eV": 0.12}, "standard_errors": {"electron_barrier_eV": 0.2, "hole_barrier_eV": 0.2, "interface_dipole_eV": 0.2}, "definitions": {"electron_barrier_eV": "The substrate's conduction edge less the Fermi level.", "hole_barrier_eV": "The Fermi level less the substrate's valence edge.", "work_of_separation_J_per_m2": "The energy to part the interface into two relaxed slabs, with the film still strained.", "shortest_distance_across_A": "The shortest distance between an atom of the substrate and one of the film.", "interface_dipole_eV": "How far joining raises the film's levels against the substrate's, from where a common vacuum level puts them.", "standard_errors": "Rough allowances for tied endings, a field in a slab, charge in r²SCAN's bands or a semimetal's gap on the k-mesh. They aren't statistical, and leave out the method's own error."}, "search": ["the learned potential PET-MAD, with D3's dispersion, relaxed 30 placings of 3 pairs of endings, and has a work of separation of 1.75 J/m² for this one", "SrCuAs ends, before relaxing and in one cell of its face, in Cu, As at 1.2 Å, Sr₂ at 2.4 Å", "LaMg₂ ends, before relaxing and in one cell of its face, in Mg₂, La at 1.1 Å, Mg₂ at 2.2 Å"], "other_endings": ["in the same DFT with LaMg₂ ending in Mg, La at 1.1 Å, Mg₂ at 2.2 Å (the cut goes through a plane of Mg₂, and leaves it partly filled, with Mg), which ranks 0.11 J/m² behind: electron barrier 0.47 eV, hole barrier 0.06 eV, dipole −0.08 eV and work of separation 1.51 J/m², with a bare work function of 3.38 eV for LaMg₂ and Mg–As nearest across (its joined cell's furthest atom, of Cu, moved 2.25 Å; less sure, for charge in r²SCAN's own bands, a rearranged joined cell, a rearranged bare slab and the start of a reaction or of mixing)", "in the same DFT with LaMg₂ ending in La, Mg₂ at 1.1 Å, La at 2.2 Å, which ranks 0.22 J/m² behind: electron barrier 0.48 eV, hole barrier 0.04 eV, dipole −0.63 eV and work of separation 1.32 J/m², with a bare work function of 2.86 eV for LaMg₂ and Mg–Cu nearest across (its joined cell's furthest atom, of Mg, moved 0.35 Å; less sure, for charge in r²SCAN's own bands)"], "bonding": "shortest distance across 2.58 Å (Mg–Cu, the film's atom first); contacts within 1.17 times their covalent radii and 0.7 Å of both atoms' shortest: Mg–Cu 11.1 per nm² at 2.58–3.00 Å, Mg–As 2.8 per nm² at 2.65–2.77 Å, La–Cu 6.9 per nm² at 3.02–3.51 Å, La–As 1.4 per nm² at 3.02 Å, Mg–Sr 4.2 per nm² at 3.37–3.71 Å", "structure": {"cell_A": [[8.484, 0.0, 0.0], [0.0, 8.512, 0.0], [0.0, 0.0, 50.4]], "symbols": "Cu As Sr Sr Cu As Cu As Sr Sr Cu As Cu As Sr Sr Cu As Cu As Sr Sr Cu As Cu As Sr Sr Cu As Cu As Sr Sr As Cu Cu As Sr Sr Cu As Cu As Sr Sr Cu As Cu As Sr Sr Cu As Cu As Sr Sr Cu As Cu As Sr Sr Cu As Cu As Sr Sr As Cu La Mg Mg La Mg Mg La Mg Mg La Mg Mg La Mg Mg La Mg Mg La Mg Mg La Mg Mg La Mg Mg La Mg Mg La Mg Mg La Mg Mg", "substrate_atoms": 72, "positions_from_the_learned_potential_A": [[2.12, 6.38, 7.7], [8.48, 6.38, 8.53], [2.12, 0.02, 9.8], [2.12, 4.23, 9.8], [4.24, 6.38, 10.97], [4.24, 2.13, 10.93], [2.12, 2.13, 12.19], [2.12, 6.38, 12.18], [0.0, 0.0, 13.41], [0.0, 4.26, 13.41], [2.12, 6.38, 14.64], [2.12, 2.13, 14.64], [0.0, 2.13, 15.86], [0.0, 6.38, 15.86], [2.12, 0.0, 17.09], [2.12, 4.26, 17.09], [4.24, 6.38, 18.31], [4.24, 2.13, 18.31], [2.12, 2.13, 19.54], [2.12, 6.38, 19.54], [0.0, 0.0, 20.76], [0.0, 4.26, 20.76], [2.12, 6.38, 21.98], [2.12, 2.13, 21.98], [0.0, 2.13, 23.21], [0.0, 6.38, 23.21], [2.12, 8.49, 24.42], [2.12, 4.27, 24.42], [4.24, 6.36, 25.65], [4.25, 2.16, 25.64], [2.11, 2.12, 26.82], [2.14, 6.38, 26.9], [8.45, 8.45, 28.05], [8.47, 4.24, 28.06], [2.1, 1.97, 29.22], [7.66, 3.35, 30.88], [6.36, 6.38, 7.7], [4.24, 6.38, 8.53], [6.37, 0.02, 9.8], [6.36, 4.23, 9.8], [8.48, 6.38, 10.97], [0.0, 2.13, 10.93], [6.36, 2.13, 12.19], [6.36, 6.38, 12.18], [4.24, 0.0, 13.41], [4.24, 4.26, 13.41], [6.36, 6.38, 14.64], [6.36, 2.13, 14.64], [4.24, 2.13, 15.86], [4.24, 6.38, 15.86], [6.36, 0.0, 17.09], [6.36, 4.26, 17.09], [8.48, 6.38, 18.31], [8.48, 2.13, 18.31], [6.36, 2.13, 19.54], [6.36, 6.38, 19.54], [4.24, 0.0, 20.76], [4.24, 4.26, 20.76], [6.36, 6.38, 21.98], [6.36, 2.13, 21.98], [4.24, 2.13, 23.21], [4.24, 6.38, 23.21], [6.37, 8.49, 24.41], [6.36, 4.27, 24.42], [0.01, 6.37, 25.65], [8.47, 2.12, 25.67], [6.36, 2.14, 26.92], [6.36, 6.36, 26.86], [4.26, 0.05, 27.93], [4.24, 4.25, 28.12], [6.24, 2.03, 29.49], [3.97, 1.87, 30.99], [7.28, 7.2, 42.7], [4.09, 8.24, 41.9], [6.24, 1.88, 41.9], [0.92, 0.81, 40.82], [6.22, 8.26, 39.67], [8.34, 6.13, 39.67], [7.28, 2.94, 38.53], [8.35, 8.26, 37.48], [6.23, 6.13, 37.48], [5.17, 0.81, 36.36], [1.98, 8.27, 35.26], [8.34, 1.84, 35.25], [7.22, 7.24, 34.21], [4.02, 8.32, 32.98], [6.18, 1.84, 32.98], [0.88, 0.9, 31.72], [8.31, 6.13, 31.06], [2.81, 6.81, 30.39], [3.04, 2.94, 42.7], [8.33, 3.99, 41.9], [2.0, 6.14, 41.9], [5.17, 5.06, 40.82], [1.98, 4.0, 39.67], [4.1, 1.87, 39.67], [3.04, 7.19, 38.53], [4.11, 4.0, 37.48], [1.98, 1.87, 37.48], [0.92, 5.07, 36.36], [6.22, 3.98, 35.25], [4.12, 6.13, 35.24], [3.11, 2.9, 34.22], [8.42, 4.01, 33.23], [1.98, 6.11, 33.19], [5.26, 4.88, 31.88], [2.06, 3.93, 31.03], [6.01, 8.13, 30.85]], "relaxed_positions_A": [[2.12, 6.38, 7.7], [8.48, 6.38, 8.53], [2.12, 0.02, 9.8], [2.12, 4.23, 9.8], [4.24, 6.38, 10.97], [4.24, 2.13, 10.93], [2.12, 2.13, 12.19], [2.12, 6.38, 12.18], [0.0, 0.0, 13.41], [0.0, 4.26, 13.41], [2.12, 6.38, 14.64], [2.12, 2.13, 14.64], [0.0, 2.13, 15.86], [0.0, 6.38, 15.86], [2.12, 0.0, 17.09], [2.12, 4.26, 17.09], [4.24, 6.38, 18.31], [4.24, 2.13, 18.31], [2.12, 2.13, 19.54], [2.12, 6.38, 19.54], [0.0, 0.0, 20.76], [0.0, 4.26, 20.76], [2.12, 6.38, 21.98], [2.12, 2.13, 21.98], [0.0, 2.13, 23.21], [0.0, 6.38, 23.21], [2.12, 8.5, 24.43], [2.12, 4.27, 24.43], [4.25, 6.36, 25.64], [4.25, 2.15, 25.64], [2.12, 2.12, 26.82], [2.15, 6.38, 26.88], [8.46, 8.45, 28.07], [8.47, 4.23, 28.08], [2.11, 1.99, 29.23], [7.6, 3.36, 30.91], [6.36, 6.38, 7.7], [4.24, 6.38, 8.53], [6.37, 0.02, 9.8], [6.36, 4.23, 9.8], [8.48, 6.38, 10.97], [0.0, 2.13, 10.93], [6.36, 2.13, 12.19], [6.36, 6.38, 12.18], [4.24, 0.0, 13.41], [4.24, 4.26, 13.41], [6.36, 6.38, 14.64], [6.36, 2.13, 14.64], [4.24, 2.13, 15.86], [4.24, 6.38, 15.86], [6.36, 0.0, 17.09], [6.36, 4.26, 17.09], [8.48, 6.38, 18.31], [8.48, 2.13, 18.31], [6.36, 2.13, 19.54], [6.36, 6.38, 19.54], [4.24, 0.0, 20.76], [4.24, 4.26, 20.76], [6.36, 6.38, 21.98], [6.36, 2.13, 21.98], [4.24, 2.13, 23.21], [4.24, 6.38, 23.21], [6.37, 8.5, 24.43], [6.37, 4.27, 24.43], [0.01, 6.37, 25.65], [8.47, 2.12, 25.66], [6.36, 2.13, 26.91], [6.37, 6.36, 26.86], [4.25, 0.03, 27.95], [4.25, 4.25, 28.14], [6.23, 2.02, 29.46], [4.01, 1.89, 30.99], [7.26, 7.22, 42.88], [4.06, 8.27, 42.08], [6.21, 1.91, 42.08], [0.9, 0.83, 41.0], [6.2, 8.28, 39.85], [8.32, 6.15, 39.85], [7.26, 2.96, 38.71], [8.32, 8.28, 37.66], [6.2, 6.15, 37.66], [5.14, 0.83, 36.55], [1.97, 8.31, 35.37], [8.33, 1.87, 35.38], [7.25, 7.26, 34.26], [3.99, 8.32, 33.04], [6.18, 1.86, 33.07], [0.84, 0.9, 31.75], [8.29, 6.11, 31.1], [2.77, 6.78, 30.41], [3.01, 2.96, 42.88], [8.3, 4.01, 42.08], [1.97, 6.16, 42.08], [5.14, 5.09, 41.0], [1.95, 4.03, 39.85], [4.07, 1.9, 39.85], [3.01, 7.22, 38.71], [4.08, 4.03, 37.66], [1.96, 1.9, 37.66], [0.9, 5.09, 36.55], [6.2, 4.01, 35.38], [4.11, 6.14, 35.34], [3.09, 2.9, 34.23], [8.38, 4.0, 33.28], [1.97, 6.13, 33.27], [5.23, 4.87, 31.99], [2.03, 3.92, 31.05], [5.99, 8.18, 30.91]], "largest_force_eV_per_A": 0.017}, "notes_on_the_results": {"warnings": ["The Fermi level has reached r²SCAN's own valence band, whose carriers hold it back, so the barriers are less sure. The edges are read just behind the relaxed atoms.", "The joined cell has rearranged, moving an atom of Cu in SrCuAs by 1.6 Å and an atom of Mg in LaMg₂ by 3.0 Å, and another search could end elsewhere.", "The crystals have begun to react or mix, and the values include that. These atoms have lost at least half of their shortest bonds to their own crystal, and are bonded to the other: 1 Cu of SrCuAs (from As to Mg).", "Alone, the slab of LaMg₂ has rearranged, moving an atom of Mg by 3.2 Å, much as in the joined cell. Its bare levels are that slab's, and the work is measured against it."]}, "run_times": ["structure search with the learned potential PET-MAD and D3 (108 atoms): 191 s on 16 vCPUs (Intel Xeon).", "r²SCAN+rVV10 potentials and edges of a bulk crystal in our DFT code (6 atoms): 8 s on 16 vCPUs (AMD EPYC).", "HSE06 band edges of a bulk crystal in our DFT code (6 atoms): 10 s on 16 vCPUs (AMD EPYC).", "r²SCAN+rVV10 relaxation of a slab in our DFT code, 7 runs (36 to 108 atoms): 64 to 489 s each on 16 vCPUs (AMD EPYC, Intel Xeon).", "r²SCAN+rVV10 single point of a slab in our DFT code, 7 runs (36 to 108 atoms): 29 to 717 s each on 16 vCPUs (AMD EPYC, Intel Xeon)."]}